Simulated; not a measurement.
{"material": "Fd-3m MgAl₂O₄(110) on P-4m2 AlInP₂(112) [zincblende (110)]", "family": "junctions of semiconductors and insulators", "design": {"substrate": "AlInP2", "film": "MgAl2O4", "fit": 1}, "method": "One abrupt interface between two stoichiometric slabs in vacuum, at 0 K, with the film strained to the substrate. Indices are on the axes of each space group's standard setting. Each crystal was relaxed beforehand in r²SCAN+rVV10 in VASP. The learned potential PET-MAD ranked its faces and endings, and with D3 chose the arrangement, and but for magnetic metals and some other magnets set the film's thinning and inner displacements and each slab's far face, which DFT holds as they are. r²SCAN+rVV10 in our DFT code (PAW, 480 eV, dipole correction) relaxed up to 6 Å on each side of the interface, and the same atoms of each slab alone, for up to three pairs of endings. The values are those of the pair with the highest work of separation less the cost of its two cuts, which is the potential's less what the bare slabs gain in DFT. Band edges are those of the unstrained bulk crystals in HSE06, plus any spin–orbit shift from r²SCAN in VASP, lined up by the atoms' potentials in each slab's middle, and followed to the interface along any field there.", "check_against_measurements": {"summary": "The valence offsets were compared with published measurements on 103 pairs, whatever face was measured, and the conduction offsets on 40, many of them derived from measured gaps. They were 0.91 and 0.93 eV off (root mean square). Half of the valence offsets were within 0.38 eV, but 19 missed by over 1 eV, and the worst by 3.9 eV. Sorted afterwards, those with a face that is said to be made neutral by a partly filled plane, or with a warning of a field, did no better than predicting no change, and those with a gap of over 6 eV were about 1.2 eV off. The work and the dipole are unchecked. About a fifth of the library was added after this comparison: most of its magnets, ordered alloys and semimetals, every crystal of over 24 atoms, and those with Pr, Nd or a noble gas.", "properties": {"valence offset": {"bar": "missed, with a mean error in a change of 0.92 eV, against a bar of 0.35 and 1.76 for predicting no change", "least_change_taken_as_resolved": "0.95 eV"}, "conduction offset": {"bar": "missed, with a mean error in a change of 0.70 eV, against a bar of 0.35 and 1.42 for predicting no change", "least_change_taken_as_resolved": "0.95 eV"}}}, "known_limit": "Our DFT code often warns that a k-mesh, which is shifted off Γ, lacks the crystal's symmetry. For 107 bulk crystals with that warning, the HSE06 gaps were within 0.1 eV of VASP's. Its effect on the slabs is untested.", "warnings": ["AlInP₂ is a small ordered cell, which stands for a crystal whose mixed atoms are usually disordered. Its gap and band edges may differ from a random one's by a few tenths of an eV.", "Nothing tests how far the two crystals would react in time, or whether this interface could be grown. Other faces, endings or oxygen contents can give very different values."], "caution": "Some of these results are doubtful; see the notes after them.", "substrate": {"formula": "AlInP2", "space_group": "P-4m2", "lattice_lengths_A": [4.0, 4.0, 5.688], "face": "(112)", "cells_in_the_ending": 1, "outer_planes_before_relaxing": "AlInP₂, AlInP₂ at 2.1 Å", "on_the_relaxed_bare_face": "each element's outermost atom lies at a depth of 0.0 Å for P, 0.7 Å for In and 0.7 Å for Al", "hse06_gap_eV": 2.19, "r2scan_rvv10_gap_without_spin_orbit_coupling_eV": 1.84, "spin_orbit_coupling_included": true, "bare_ionisation_energy_eV": 5.84, "bare_electron_affinity_eV": 3.65}, "film": {"formula": "MgAl2O4", "space_group": "Fd-3m", "lattice_lengths_A": [8.062, 8.062, 8.062], "face": "(110)", "cells_in_the_ending": 1, "outer_planes_before_relaxing": "AlO, O at 0.3 Å, Mg₂Al₂O₄ at 1.6 Å, Al₂O₂ at 2.9 Å (the cut goes through a plane of Al₂O₂, and leaves it partly filled, with AlO)", "on_the_relaxed_bare_face": "each element's outermost atom lies at a depth of 0.0 Å for O, 0.3 Å for Al and 1.2 Å for Mg", "note": "The lattice lengths are the unstrained crystal's, and the bare levels the strained film's.", "hse06_gap_eV": 7.27, "r2scan_rvv10_gap_without_spin_orbit_coupling_eV": 6.22, "spin_orbit_coupling_included": false, "bare_ionisation_energy_eV": 8.0, "bare_electron_affinity_eV": 0.73}, "fit": "1 cell of MgAl₂O₄(110) on 1 of AlInP₂(112), with [1-10] along [1-10], in 45.4 Å² and 134 atoms; the film is strained by −0.5% and −0.8% in the plane and +0.4% along its normal", "values": {"valence_offset_eV": -3.3, "conduction_offset_eV": 1.78, "work_of_separation_J_per_m2": 1.44, "shortest_distance_across_A": 1.8, "interface_dipole_eV": -1.14, "alignment": "straddling (type I), with the lower conduction edge in AlInP₂ and the higher valence edge in AlInP₂"}, "standard_errors": {}, "definitions": {"valence_offset_eV": "The film's valence edge less the substrate's.", "conduction_offset_eV": "The film's conduction edge less the substrate's.", "work_of_separation_J_per_m2": "The energy to part the interface into two relaxed slabs, with the film still strained.", "shortest_distance_across_A": "The shortest distance between an atom of the substrate and one of the film.", "interface_dipole_eV": "How far joining raises the film's levels against the substrate's, from where a common vacuum level puts them."}, "search": ["the learned potential PET-MAD, with D3's dispersion, relaxed 32 placings, and has a work of separation of 1.44 J/m² for this one", "AlInP₂ ends, before relaxing and in one cell of its face, in AlInP₂, AlInP₂ at 2.1 Å", "MgAl₂O₄ ends, before relaxing and in one cell of its face, in AlO, O at 0.3 Å, Mg₂Al₂O₄ at 1.6 Å, Al₂O₂ at 2.9 Å (the cut goes through a plane of Al₂O₂, and leaves it partly filled, with AlO)", "AlInP₂'s indices are on its ordered cell's axes, and its (112) is the (110) face of its parent zincblende"], "other_endings": [], "bonding": "shortest distance across 1.80 Å (O–Al, the film's atom first); contacts within 1.17 times their covalent radii and 0.7 Å of both atoms' shortest: O–Al 2.2 per nm² at 1.80 Å, O–In 2.2 per nm² at 2.29 Å, Al–P 2.2 per nm² at 2.66 Å", "structure": {"cell_A": [[5.656, 0.0, 0.0], [0.0, 8.022, 0.0], [0.0, 0.0, 51.2]], "symbols": "P In Al P P In Al P P In Al P P In Al P P In Al P P In Al P P In Al P P In Al P P In Al P O Al O Mg Mg Al Al O O O O O O Al Al O O Mg Mg Al Al O O O O O O Al Al O O Mg Mg Al Al O O O O O O Al Al O O Mg Mg Al Al O O O O O O Al Al O O Mg Mg Al Al O O O O O O Al Al O O Mg Mg Al Al O O O O O O Al Al O O Mg Mg Al Al O O O O O Al O", "substrate_atoms": 36, "positions_from_the_learned_potential_A": [[4.18, 5.84, 6.69], [5.26, 7.99, 7.37], [5.23, 3.91, 7.41], [3.98, 2.04, 6.85], [1.39, 3.85, 8.89], [2.83, 5.94, 8.86], [2.82, 1.95, 8.91], [1.42, 0.02, 9.08], [4.22, 1.86, 10.86], [5.63, 3.96, 11.01], [5.64, 7.96, 11.0], [4.2, 6.05, 11.03], [1.41, 7.88, 12.89], [2.83, 1.95, 12.98], [2.83, 5.96, 12.98], [1.41, 4.05, 13.07], [4.24, 5.88, 14.89], [5.66, 7.98, 14.98], [-0.0, 3.97, 14.98], [4.24, 2.05, 15.07], [1.41, 3.89, 16.9], [2.83, 5.98, 16.99], [2.83, 1.97, 16.99], [1.41, 0.06, 17.08], [4.23, 1.87, 18.91], [5.63, 3.98, 18.97], [0.01, 7.99, 19.0], [4.24, 6.09, 19.08], [1.42, 7.9, 20.93], [2.82, 2.0, 21.02], [2.85, 5.97, 21.03], [1.42, 4.09, 21.02], [3.96, 5.8, 23.09], [5.36, 7.83, 22.78], [5.54, 4.13, 22.82], [4.24, 2.12, 23.14], [1.66, 3.76, 44.51], [0.97, 2.22, 44.17], [0.89, 0.42, 44.3], [0.91, 5.18, 43.31], [3.42, 3.36, 43.25], [5.2, 0.12, 43.02], [2.12, 0.11, 42.88], [2.17, 1.96, 42.84], [2.33, 6.39, 42.98], [5.1, 2.19, 43.24], [5.02, 6.36, 43.1], [0.74, 0.37, 41.68], [3.71, 0.13, 41.94], [3.7, 6.19, 41.79], [0.83, 2.25, 41.53], [0.82, 4.12, 41.55], [3.64, 4.32, 41.56], [3.65, 1.2, 40.28], [0.81, 7.18, 40.18], [2.24, 4.27, 40.25], [5.05, 4.26, 40.26], [4.9, 6.13, 40.25], [5.19, 2.35, 40.23], [2.4, 6.15, 40.24], [2.1, 2.34, 40.18], [3.64, 4.36, 38.97], [0.81, 4.14, 38.97], [0.81, 2.24, 38.82], [3.64, 6.25, 38.82], [3.64, 0.13, 38.66], [0.82, 0.34, 38.66], [0.82, 5.24, 37.38], [3.64, 3.26, 37.38], [5.06, 0.24, 37.38], [2.23, 0.23, 37.38], [2.08, 2.13, 37.39], [2.38, 6.36, 37.38], [5.21, 2.14, 37.38], [4.91, 6.36, 37.38], [0.81, 0.34, 36.11], [3.64, 0.13, 36.11], [3.64, 6.25, 35.95], [0.82, 2.24, 35.95], [0.81, 4.14, 35.8], [3.64, 4.36, 35.8], [3.64, 1.23, 34.52], [0.81, 7.27, 34.52], [2.23, 4.25, 34.52], [5.06, 4.25, 34.52], [4.91, 6.15, 34.52], [5.21, 2.35, 34.52], [2.38, 6.15, 34.52], [2.08, 2.35, 34.52], [3.64, 4.36, 33.25], [0.81, 4.14, 33.25], [0.81, 2.24, 33.09], [3.64, 6.25, 33.09], [3.64, 0.13, 32.94], [0.82, 0.34, 32.94], [0.82, 5.24, 31.66], [3.64, 3.26, 31.66], [5.06, 0.24, 31.66], [2.23, 0.23, 31.66], [2.08, 2.13, 31.66], [2.38, 6.36, 31.66], [5.21, 2.14, 31.66], [4.91, 6.36, 31.66], [0.81, 0.34, 30.39], [3.64, 0.13, 30.38], [3.64, 6.25, 30.23], [0.82, 2.24, 30.23], [0.81, 4.14, 30.08], [3.64, 4.36, 30.07], [3.64, 1.24, 28.81], [0.81, 7.18, 28.87], [2.23, 4.26, 28.79], [5.05, 4.26, 28.79], [4.88, 6.13, 28.81], [5.2, 2.36, 28.84], [2.4, 6.13, 28.8], [2.09, 2.36, 28.82], [3.64, 4.31, 27.45], [0.82, 4.14, 27.5], [0.81, 2.28, 27.47], [3.63, 6.19, 27.28], [3.62, 0.19, 27.15], [0.82, 0.39, 27.39], [0.82, 5.25, 25.84], [3.61, 3.23, 25.77], [5.14, 0.16, 26.19], [2.11, 0.15, 26.11], [2.07, 2.06, 25.95], [2.3, 6.42, 26.04], [5.15, 2.08, 26.1], [4.99, 6.43, 26.09], [0.76, 0.34, 24.75], [0.69, 2.2, 24.75], [0.81, 3.92, 24.35]], "relaxed_positions_A": [[4.18, 5.84, 6.69], [5.26, 7.99, 7.37], [5.23, 3.91, 7.41], [3.98, 2.04, 6.85], [1.39, 3.85, 8.89], [2.83, 5.94, 8.86], [2.82, 1.95, 8.91], [1.42, 0.02, 9.08], [4.22, 1.86, 10.86], [5.63, 3.96, 11.01], [5.64, 7.96, 11.0], [4.2, 6.05, 11.03], [1.41, 7.88, 12.89], [2.83, 1.95, 12.98], [2.83, 5.96, 12.98], [1.41, 4.05, 13.07], [4.24, 5.88, 14.89], [5.66, 7.98, 14.98], [0.0, 3.97, 14.98], [4.24, 2.05, 15.07], [1.41, 3.89, 16.9], [2.83, 5.98, 16.99], [2.83, 1.97, 16.99], [1.41, 0.06, 17.08], [4.23, 1.87, 18.92], [5.63, 3.98, 18.97], [0.01, 7.99, 19.0], [4.24, 6.09, 19.08], [1.42, 7.9, 20.94], [2.82, 2.0, 21.03], [2.85, 5.97, 21.03], [1.41, 4.09, 21.03], [3.94, 5.82, 23.11], [5.37, 7.83, 22.8], [5.54, 4.13, 22.84], [4.22, 2.11, 23.17], [1.66, 3.76, 44.54], [0.98, 2.22, 44.2], [0.9, 0.42, 44.33], [0.91, 5.18, 43.34], [3.42, 3.36, 43.28], [5.2, 0.12, 43.05], [2.13, 0.11, 42.91], [2.17, 1.96, 42.87], [2.33, 6.39, 43.01], [5.1, 2.19, 43.27], [5.03, 6.36, 43.13], [0.75, 0.38, 41.71], [3.71, 0.13, 41.97], [3.7, 6.19, 41.82], [0.84, 2.25, 41.56], [0.83, 4.12, 41.58], [3.65, 4.32, 41.6], [3.66, 1.21, 40.31], [0.82, 7.18, 40.21], [2.24, 4.27, 40.28], [5.05, 4.26, 40.29], [4.9, 6.13, 40.29], [5.2, 2.36, 40.26], [2.41, 6.15, 40.27], [2.1, 2.35, 40.21], [3.65, 4.36, 39.0], [0.82, 4.14, 39.0], [0.82, 2.24, 38.85], [3.65, 6.25, 38.85], [3.64, 0.13, 38.69], [0.82, 0.35, 38.69], [0.82, 5.24, 37.42], [3.64, 3.26, 37.41], [5.06, 0.24, 37.42], [2.23, 0.24, 37.41], [2.08, 2.14, 37.42], [2.38, 6.36, 37.41], [5.21, 2.14, 37.42], [4.91, 6.36, 37.41], [0.82, 0.35, 36.14], [3.65, 0.13, 36.14], [3.65, 6.25, 35.98], [0.82, 2.24, 35.98], [0.82, 4.14, 35.83], [3.65, 4.36, 35.83], [3.65, 1.23, 34.55], [0.82, 7.27, 34.55], [2.23, 4.25, 34.55], [5.06, 4.25, 34.55], [4.91, 6.15, 34.55], [5.21, 2.35, 34.55], [2.38, 6.15, 34.55], [2.08, 2.35, 34.55], [3.65, 4.36, 33.28], [0.82, 4.14, 33.28], [0.82, 2.24, 33.12], [3.65, 6.25, 33.12], [3.64, 0.13, 32.97], [0.82, 0.35, 32.97], [0.82, 5.24, 31.69], [3.64, 3.26, 31.69], [5.06, 0.24, 31.69], [2.23, 0.24, 31.69], [2.08, 2.14, 31.69], [2.38, 6.36, 31.69], [5.21, 2.14, 31.69], [4.91, 6.36, 31.69], [0.82, 0.35, 30.42], [3.65, 0.13, 30.41], [3.65, 6.25, 30.26], [0.82, 2.24, 30.26], [0.82, 4.14, 30.11], [3.65, 4.36, 30.1], [3.64, 1.23, 28.83], [0.82, 7.18, 28.89], [2.24, 4.26, 28.82], [5.05, 4.26, 28.82], [4.88, 6.14, 28.83], [5.2, 2.36, 28.86], [2.4, 6.13, 28.83], [2.09, 2.36, 28.85], [3.64, 4.31, 27.48], [0.82, 4.14, 27.53], [0.82, 2.28, 27.49], [3.63, 6.19, 27.3], [3.62, 0.19, 27.17], [0.83, 0.39, 27.4], [0.82, 5.25, 25.84], [3.61, 3.23, 25.8], [5.15, 0.15, 26.2], [2.11, 0.15, 26.13], [2.06, 2.07, 25.99], [2.3, 6.42, 26.07], [5.16, 2.09, 26.12], [5.0, 6.42, 26.12], [0.77, 0.35, 24.76], [0.69, 2.2, 24.77], [0.81, 3.91, 24.36]], "largest_force_eV_per_A": 0.039}, "notes_on_the_results": {"warnings": ["MgAl₂O₄'s bare levels, and so the dipole, are those of its partly filled plane, and may be far from a real surface's. So may the line-up, where the crystals hardly bond."]}, "run_times": ["structure search with the learned potential PET-MAD and D3 (134 atoms): 421 s on 16 vCPUs (AMD EPYC).", "r²SCAN+rVV10 potentials and edges of a bulk crystal in our DFT code, 2 runs (4 to 14 atoms): 4 to 5 s each on 16 vCPUs (AMD EPYC).", "HSE06 band edges of a bulk crystal in our DFT code, 2 runs (4 to 14 atoms): 7 to 11 s each on 16 vCPUs (AMD EPYC, Intel Xeon).", "r²SCAN+rVV10 relaxation of a slab in our DFT code, 3 runs (36 to 134 atoms): 24 to 151 s each on 16 vCPUs (AMD EPYC).", "r²SCAN+rVV10 single point of a slab in our DFT code, 3 runs (36 to 134 atoms): 20 to 335 s each on 16 vCPUs (AMD EPYC, Intel Xeon)."]}